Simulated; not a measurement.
{"material": "amorphous Si₈₁Ta₁₄Y₅ oxide", "family": "silicate, aluminate and oxynitride glasses", "design": {"Al": 0, "Mg": 0, "Sr": 0, "La": 0, "Y": 5, "Sc": 0, "Ta": 14, "Ti": 0, "nitrogen": 0}, "nominal_atomic_percent": {"Si": 26.6, "Ta": 4.6, "Y": 1.64, "O": 67.16}, "method": "One small cell of this glass, which a learned potential quenched from the melt. r²SCAN in the DFT code relaxed the atoms without spin, in a cell whose volume the potential had set, and HSE06 was run on the result. A gap lies between a cell's highest filled and lowest empty levels at Γ, so tail and defect states count. The formation energy is from the elements' crystals and O₂ and N₂ molecules, with no correction. The quench is many orders of magnitude faster than any real melt's, and the glass has no hydrogen or pores, so a deposited film may be denser or lighter. This composition may crystallise or unmix when it is really melted.", "check_against_measurements": "None of these values has been checked against measurements.", "atoms_in_the_cell": {"O": 55, "Si": 21, "Ta": 4, "Y": 2}, "shows_crystalline_order": false, "formation_energy_ev_per_atom": -2.96, "r2scan_gap_ev": 4.013, "hse06_gap_ev": 5.176, "relaxation": {"converged": true, "steps": 8, "energy_change_ev": -0.104, "largest_force_left_ev_per_angstrom": 0.029}, "structure_from_the_learned_potential": {"cubic_cell_side_angstrom": 10.846, "positions_angstrom": {"O": [[0.397, 5.297, 5.735], [0.104, 4.242, 0.288], [10.791, 6.551, 3.555], [8.262, 1.091, 6.951], [10.037, 4.078, 7.716], [10.606, 2.13, 6.231], [3.736, 0.586, 10.448], [1.563, 0.489, 3.717], [9.919, 4.055, 2.711], [9.836, 7.615, 5.828], [8.681, 5.095, 9.906], [6.14, 0.167, 9.393], [1.446, 2.924, 2.507], [7.996, 3.224, 0.989], [10.566, 10.703, 7.414], [2.223, 8.783, 2.557], [10.632, 6.634, 9.897], [8.013, 10.178, 2.743], [5.891, 6.145, 4.351], [10.605, 9.913, 2.653], [7.156, 3.244, 9.125], [5.962, 0.722, 3.563], [4.293, 5.646, 9.061], [9.468, 10.26, 9.853], [1.862, 2.925, 5.075], [6.278, 7.383, 9.894], [2.192, 5.18, 1.409], [1.127, 0.597, 9.535], [5.736, 2.198, 0.188], [9.548, 0.121, 4.85], [7.774, 3.121, 3.668], [5.105, 1.451, 5.943], [4.418, 8.083, 5.245], [8.339, 5.678, 3.916], [3.14, 6.46, 3.63], [5.42, 3.432, 4.29], [2.012, 6.737, 8.539], [4.363, 6.768, 0.774], [2.127, 2.616, 0.1], [9.452, 1.471, 2.493], [2.217, 4.209, 7.769], [0.757, 8.927, 8.993], [7.194, 8.068, 5.446], [7.197, 3.95, 6.492], [9.399, 6.167, 1.368], [8.208, 8.813, 7.696], [1.639, 7.585, 5.399], [3.475, 6.004, 6.436], [3.671, 1.819, 3.553], [1.728, 0.139, 1.169], [8.14, 6.26, 7.251], [5.898, 8.806, 3.254], [5.994, 4.847, 0.043], [5.862, 10.501, 1.135], [1.822, 7.654, 0.235]], "Si": [[9.41, 0.007, 3.233], [5.265, 6.219, 10.316], [1.114, 7.514, 9.635], [0.222, 6.825, 5.148], [6.395, 10.27, 2.701], [1.461, 3.739, 1.096], [8.771, 2.928, 2.416], [2.162, 0.989, 10.724], [5.048, 1.821, 4.384], [2.093, 2.044, 3.707], [9.601, 5.645, 2.903], [5.335, 0.642, 10.75], [6.769, 3.435, 10.756], [3.169, 7.027, 5.175], [9.958, 5.505, 10.826], [1.37, 10.189, 2.535], [8.361, 7.741, 6.539], [5.878, 7.783, 4.549], [9.713, 0.758, 6.359], [3.053, 5.639, 7.979], [10.822, 10.364, 8.998]], "Ta": [[8.346, 4.595, 8.096], [6.914, 4.517, 4.673], [0.84, 3.667, 6.516], [2.79, 6.977, 1.769]], "Y": [[6.419, 1.635, 7.591], [7.553, 9.222, 9.595]]}}, "structure_relaxed_by_dft": {"cubic_cell_side_angstrom": 10.846, "positions_angstrom": {"O": [[0.375, 5.299, 5.717], [0.116, 4.281, 0.278], [10.792, 6.548, 3.541], [8.273, 1.082, 6.956], [10.038, 4.081, 7.714], [10.602, 2.128, 6.246], [3.746, 0.586, 10.472], [1.537, 0.493, 3.701], [9.917, 4.06, 2.696], [9.839, 7.635, 5.811], [8.69, 5.097, 9.89], [6.166, 0.121, 9.443], [1.451, 2.906, 2.47], [7.987, 3.228, 0.983], [10.579, 10.682, 7.398], [2.204, 8.796, 2.502], [10.567, 6.717, 9.938], [8.008, 10.19, 2.762], [5.897, 6.17, 4.402], [10.589, 9.915, 2.63], [7.172, 3.235, 9.111], [5.964, 0.729, 3.622], [4.261, 5.655, 9.049], [9.514, 10.223, 9.845], [1.843, 2.938, 5.039], [6.285, 7.35, 9.885], [2.21, 5.166, 1.408], [1.148, 0.611, 9.504], [5.744, 2.182, 0.184], [9.551, 0.131, 4.851], [7.753, 3.147, 3.646], [5.075, 1.457, 5.992], [4.416, 8.097, 5.292], [8.355, 5.671, 3.947], [3.183, 6.504, 3.622], [5.408, 3.425, 4.351], [1.923, 6.657, 8.525], [4.372, 6.761, 0.78], [2.134, 2.638, 0.06], [9.445, 1.485, 2.503], [2.21, 4.168, 7.729], [0.824, 8.934, 8.984], [7.194, 8.105, 5.478], [7.235, 3.946, 6.471], [9.375, 6.168, 1.379], [8.254, 8.818, 7.707], [1.636, 7.585, 5.379], [3.442, 6.008, 6.435], [3.67, 1.81, 3.564], [1.692, 0.181, 1.161], [8.168, 6.27, 7.248], [5.887, 8.828, 3.299], [5.985, 4.824, 0.019], [5.856, 10.512, 1.184], [1.856, 7.589, 0.201]], "Si": [[9.413, 0.017, 3.235], [5.261, 6.201, 10.304], [1.099, 7.508, 9.625], [0.22, 6.838, 5.131], [6.391, 10.289, 2.745], [1.467, 3.74, 1.07], [8.765, 2.939, 2.409], [2.167, 1.001, 10.708], [5.033, 1.815, 4.432], [2.086, 2.032, 3.68], [9.587, 5.642, 2.91], [5.345, 0.623, 10.775], [6.77, 3.414, 10.738], [3.176, 7.038, 5.173], [9.943, 5.528, 10.833], [1.353, 10.193, 2.508], [8.375, 7.758, 6.544], [5.874, 7.805, 4.59], [9.726, 0.747, 6.365], [3.019, 5.623, 7.968], [0.013, 10.352, 8.979]], "Ta": [[8.359, 4.604, 8.073], [6.892, 4.523, 4.674], [0.836, 3.664, 6.473], [2.784, 6.965, 1.753]], "Y": [[6.427, 1.578, 7.621], [7.613, 9.181, 9.632]]}}, "run_times": ["a learned potential's quench at 7 K/ps in LAMMPS, 4 melts to a run, 4 runs (399 to 402 atoms): 3,574 to 4,362 s each on 4 vCPUs (AMD EPYC).", "a learned potential's quench of 6 small cells in LAMMPS (82 atoms): 212 s on 4 vCPUs (AMD EPYC).", "r²SCAN relaxation, 6 runs (79 to 82 atoms): 26 to 124 s each on 16 vCPUs (AMD EPYC).", "r²SCAN single point, 6 runs (79 to 82 atoms): 6 to 8 s each on 16 vCPUs (AMD EPYC).", "HSE06 single point, 6 runs (79 to 82 atoms): 12 to 34 s each on 16 vCPUs (AMD EPYC, Intel Xeon)."]}